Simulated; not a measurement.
{"series": "Single impacts of Ar on bare monoclinic HfO₂(-111), along the normal, aimed at point 1 of an evenly scattered sequence", "what_changes": "the impact's energy", "about": "These values are gathered from the members' own records, and the series may have further members that aren't given here. A pair of members is compared in the methods that have both. The methods disagree on it if two put it in opposite orders, each by more than any stated margin, and it's otherwise too close to tell if one is within that margin. Signs are counted likewise. A percentage is null where the mean size is within the margin. Agreement between methods doesn't show that they're right.", "quantities": [{"quantity": "the share of its energy that the projectile takes away, in %", "methods_and_checks": ["Each value is from one trajectory of a neutral atom into a slab at rest, by Born–Oppenheimer dynamics in VASP in the functional that is named. It hasn't been checked against measurements. The periodic cells are small, which can change what leaves and the damage. Such cells were tested against much larger ones with Ar, on a learned potential. Where either cell lost an atom off its top, both lost as many in about 70%. The counts of broken bonds differed by 28% of their mean. Bonds are judged by distance."], "members": [{"member": "15 eV", "note": "In r²SCAN: The Ar is reflected, and keeps 2.90 eV (19.3% of its energy). Nothing else leaves within 255 fs. No bond is left broken or new. Its own record lists a doubt.", "r²SCAN": 19.3}, {"member": "25 eV", "note": "In r²SCAN: The Ar is reflected, and keeps 3.43 eV (13.7% of its energy). Nothing else leaves within 272 fs. Once relaxed, atoms of the slab that have moved by over 1 Å: 2 O (the deepest began 1.2 Å beneath the host's top). The furthest move is 1.46 Å. Bonds between its remaining atoms that are broken: 2 Hf–O. New ones: 1 Hf–O (2.41 Å).", "r²SCAN": 13.7}, {"member": "35 eV", "note": "In r²SCAN: The Ar is reflected, and keeps 2.55 eV (7.3% of its energy). Nothing else leaves within 371 fs. No bond is left broken or new.", "r²SCAN": 7.3}, {"member": "50 eV", "note": "In r²SCAN: The Ar hasn't left by the end, when it's 1.4 Å beneath the host's top, with 0.4 eV of kinetic energy. Once relaxed it lies 2.4 Å beneath the host's top, 2.49 Å from the nearest O. Nothing leaves within 385 fs. Once relaxed, atoms of the slab that have moved by over 1 Å: 4 O (the deepest began 3.5 Å beneath the host's top), of which 1 took a like atom's place. The furthest move is 3.02 Å. Bonds between its remaining atoms that are broken: 6 Hf–O. New ones: 6 Hf–O (2.04 to 2.30 Å)."}, {"member": "75 eV", "note": "In r²SCAN: The Ar is still trapped at the end, and once relaxed lies 2.7 Å beneath the host's top, 2.57 Å from the nearest O. Knocked off the top: O. Once relaxed, atoms of the slab that have moved by over 1 Å: 2 Hf and 2 O (the deepest began 3.1 Å beneath the host's top), of which 1 took a like atom's place. The furthest move is 2.97 Å. Bonds between its remaining atoms that are broken: 8 Hf–O. New ones: 4 Hf–O (2.01 to 2.31 Å). Its own record lists a doubt.", "r²SCAN": 0.0}]}, {"quantity": "the projectile's greatest depth beneath the host's highest atom, in Å", "methods_and_checks": ["Each value is from one trajectory of a neutral atom into a slab at rest, by Born–Oppenheimer dynamics in VASP in the functional that is named. It hasn't been checked against measurements."], "members": [{"member": "15 eV", "note": "Its own record lists a doubt.", "r²SCAN": 0.13}, {"member": "25 eV", "r²SCAN": 0.56}, {"member": "35 eV", "r²SCAN": 1.17}, {"member": "50 eV", "r²SCAN": 2.99}, {"member": "75 eV", "note": "Its own record lists a doubt.", "r²SCAN": 3.47}]}, {"quantity": "the greatest kinetic energy of any of the slab's atoms, in eV", "methods_and_checks": ["Each value is from one trajectory of a neutral atom into a slab at rest, by Born–Oppenheimer dynamics in VASP in the functional that is named. It hasn't been checked against measurements."], "members": [{"member": "15 eV", "note": "Its own record lists a doubt.", "r²SCAN": 4.1}, {"member": "25 eV", "r²SCAN": 7.31}, {"member": "35 eV", "r²SCAN": 10.39}, {"member": "50 eV", "r²SCAN": 14.25}, {"member": "75 eV", "note": "Its own record lists a doubt.", "r²SCAN": 18.34}]}, {"quantity": "the potential energy at the step with the greatest force on the projectile, in eV", "methods_and_checks": ["Single points in VASP on structures from one r²SCAN trajectory for each member, counted from the slab at rest and the projectile far away. All the methods share those structures, and what an impact leaves is partly chance, so their agreement doesn't make a jump between members a trend. No such energy has been checked against a measurement."], "members": [{"member": "15 eV", "note": "Its own record lists a doubt.", "r²SCAN": 8.92, "r²SCAN+rVV10": 8.69, "PBEsol": 8.28, "RPBE": 9.75}, {"member": "25 eV", "r²SCAN": 13.07, "r²SCAN+rVV10": 12.83, "PBEsol": 12.22, "RPBE": 13.9}, {"member": "35 eV", "r²SCAN": 16.72, "r²SCAN+rVV10": 16.48, "PBEsol": 15.71, "RPBE": 17.55, "HSE06": 16.72}, {"member": "50 eV", "r²SCAN": 21.4, "r²SCAN+rVV10": 21.17, "PBEsol": 20.22, "RPBE": 22.21}, {"member": "75 eV", "note": "Its own record lists a doubt.", "r²SCAN": 37.04, "r²SCAN+rVV10": 36.71, "PBEsol": 35.0, "RPBE": 37.65}], "agreement": {"margin": 0.2, "all methods": {"on_each_member's_sign": {"agree": 5, "disagree": 0}, "on_each_pair's_order": {"agree": 10, "disagree": 0}}, "r²SCAN+rVV10 against r²SCAN": {"on_each_member's_sign": {"agree": 5, "disagree": 0}, "on_each_pair's_order": {"agree": 10, "disagree": 0}, "mean_difference": -0.254, "mean_absolute_difference_as_percent_of_the_mean_size": 1.3, "mean_absolute_difference_in_changes_between_members_as_percent_of_their_mean_size": 0.3}, "PBEsol against r²SCAN": {"on_each_member's_sign": {"agree": 5, "disagree": 0}, "on_each_pair's_order": {"agree": 10, "disagree": 0}, "mean_difference": -1.14, "mean_absolute_difference_as_percent_of_the_mean_size": 5.9, "mean_absolute_difference_in_changes_between_members_as_percent_of_their_mean_size": 4.8}, "RPBE against r²SCAN": {"on_each_member's_sign": {"agree": 5, "disagree": 0}, "on_each_pair's_order": {"agree": 10, "disagree": 0}, "mean_difference": 0.782, "mean_absolute_difference_as_percent_of_the_mean_size": 4.0, "mean_absolute_difference_in_changes_between_members_as_percent_of_their_mean_size": 0.7}}}, {"quantity": "the lasting energy of the relaxed slab and of all that left it, in eV", "methods_and_checks": ["Single points in VASP on structures from one r²SCAN trajectory for each member, counted from the slab at rest and the projectile far away. All the methods share those structures, and what an impact leaves is partly chance, so their agreement doesn't make a jump between members a trend. No such energy has been checked against a measurement. The periodic cells are small, which can change what leaves and the damage. Such cells were tested against much larger ones with Ar, on a learned potential. Where either cell lost an atom off its top, both lost as many in about 70%. The counts of broken bonds differed by 28% of their mean. Bonds are judged by distance."], "members": [{"member": "15 eV", "note": "No bond is left broken or new. Its own record lists a doubt."}, {"member": "25 eV", "r²SCAN": 1.04, "r²SCAN+rVV10": 0.96, "PBEsol": 0.95, "RPBE": 1.14}, {"member": "35 eV", "note": "No bond is left broken or new."}, {"member": "50 eV", "r²SCAN": 5.31, "r²SCAN+rVV10": 4.92, "PBEsol": 4.83, "RPBE": 6.31}, {"member": "75 eV", "note": "Its own record lists a doubt.", "r²SCAN": 14.79, "r²SCAN+rVV10": 14.93, "PBEsol": 14.77, "RPBE": 13.31}], "agreement": {"margin": 0.3, "all methods": {"on_each_member's_sign": {"agree": 3, "disagree": 0}, "on_each_pair's_order": {"agree": 3, "disagree": 0}}, "r²SCAN+rVV10 against r²SCAN": {"on_each_member's_sign": {"agree": 3, "disagree": 0}, "on_each_pair's_order": {"agree": 3, "disagree": 0}, "mean_difference": -0.11, "mean_absolute_difference_as_percent_of_the_mean_size": 2.9, "mean_absolute_difference_in_changes_between_members_as_percent_of_their_mean_size": 3.9}, "PBEsol against r²SCAN": {"on_each_member's_sign": {"agree": 3, "disagree": 0}, "on_each_pair's_order": {"agree": 3, "disagree": 0}, "mean_difference": -0.197, "mean_absolute_difference_as_percent_of_the_mean_size": 2.8, "mean_absolute_difference_in_changes_between_members_as_percent_of_their_mean_size": 3.3}, "RPBE against r²SCAN": {"on_each_member's_sign": {"agree": 3, "disagree": 0}, "on_each_pair's_order": {"agree": 3, "disagree": 0}, "mean_difference": -0.127, "mean_absolute_difference_as_percent_of_the_mean_size": 12.2, "mean_absolute_difference_in_changes_between_members_as_percent_of_their_mean_size": 18.0}}}]}